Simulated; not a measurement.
{"formula": "Fr2CaTe2", "space_group": "Ibam", "property": "Bader charges", "method": {"name": "r²SCAN+rVV10, with Bader's analysis of the density", "program": "our DFT code", "known_error": "In our tests on over 100 crystals, our DFT code's and VASP's mean charges of an element differed by 0.01 e in the median, and by about 0.3 e at most, in perchlorates, where our DFT code's match a calculation with all the electrons."}, "notes": ["A Bader charge is not an oxidation state: in a salt it's usually smaller, and in an alloy it also counts how the atoms share the space.", "Our own script averages the atoms' charges, and gives any maximum of the density on a bond between two like atoms of a non-metal or metalloid to those atoms.", "The values leave out spin–orbit coupling.", "The remaining notes are on the crystal's structure and ground state.", "Nearly all the compounds of Fr from which the hull is built are copies of like elements' compounds, so a missing competing phase is likelier than usual.", "The gap in r²SCAN+rVV10 is typically 20 to 30% too narrow, by our tests."], "structure": {"cell": {"a": 8.36, "b": 15.669, "c": 7.733}, "sites": [["Fr", "8j", 0.1583, 0.3517, 0], ["Ca", "4a", 0, 0, 0.25], ["Te", "8j", 0.1995, 0.1055, 0]], "relaxed_in": "r²SCAN+rVV10", "starting_structure": "a guess, made by putting other elements into another crystal's structure, with its cell estimated from like compounds, by learned potentials and a fit to DFT's volumes"}, "values": {"mean_charges_e": {"Fr": 0.76, "Ca": 1.42, "Te": -1.47}, "mean_basin_volumes_Å3": {"Fr": 49.7, "Ca": 16.0, "Te": 65.4}}, "ground_state": {"method": "r²SCAN+rVV10", "program": "our DFT code", "energy_above_hull_meV_per_atom": 43, "magnetic_order": "none"}, "notes_on_the_results": {"notes": ["The basins leave out 3% of the cell, where the density is under 0.001 electrons per bohr³."]}, "run_times": {"this_property": ["Our DFT code, r²SCAN+rVV10 single point with Bader charges (10 atoms, 75 k-points): 60 s on 4 vCPUs (Intel Xeon)."]}}